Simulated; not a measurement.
{"reaction": "Ti(N(CH3)2)4 + AlH(CH3)2 → TiH(N(CH3)2)3 + Al(N(CH3)2)(CH3)2", "what": "Exchange of ligands in the gas: N(CH3)2 on Ti changes places with H on the Al of AlH(CH3)2.", "about": "One reaction of two uncharged molecules in the gas. The first is a precursor for atomic layer or chemical vapour deposition, a fragment of one or the product of its earlier exchanges, and the other a co-reactant, etchant, by-product or radical that it may meet. Such reactions run where doses overlap, and are only analogues of those on a surface. The reaction was listed by rule, so the same pair may react faster in another way, and its molecules may never have been made. Each is taken as a monomer, though some, such as BH3 and many of Al's, dimerise. Formulas show which atoms are joined, and no multiple bonds.", "method": {"program": "PySCF 2.15.1, in Gaussian basis sets with density fitting. Elements beyond Kr have scalar-relativistic core potentials, and lighter ones no relativity.", "search": "The learned potential OrbMol-v2 searched each molecule's shapes, conformers and spins. It sought the path from random guesses with the bonds half made, and by drawing the free molecules together, and followed each saddle down on both sides. Isomers of one complex are taken to interconvert freely.", "structures": "The lowest few forms of each molecule and the lowest path's saddles were relaxed in ωB97X-D3(BJ), in def2-TZVP with def2-SVP on C and H. So were that path's intermediates, and the reactants' complex and the deepest one where the potential binds them by over 34 kJ/mol, in one whole spin. That functional also gave the harmonic vibrations (by finite differences), the dipoles, the Mayer bond orders and the Hirshfeld charges, whose free atoms are spherical, spin-restricted Hartree–Fock ones.", "energies": "Single points on those structures in def2-TZVPD, with no counterpoise correction. ωB97M-V is the main method, and each molecule has the spin that is lowest in it. Open shells are unrestricted, and so is a singlet saddle, pair's complex or molecule with a partly filled d shell, where ωB97X-D3(BJ) finds that lower. Those states were tested for stability only in that functional, from which the others start. The d⁰ molecules of Cr, Ru and Os were tested too, unless a doubt says otherwise, but are taken as open shells only where all four functionals prefer that by 8 kJ/mol or more, since exact exchange favours it. Other singlet molecules are restricted and untested. r²SCAN has no exact exchange, and usually puts barriers too low. Spin–orbit coupling is left out, but for the levels of free O, OH and halogen atoms, which are from separate first-order PBE0 runs in our DFT code.", "thermal_terms": "Ideal gases at 1 bar, of rigid rotors with unscaled harmonic vibrations, each in one conformer. The entropy of modes under about 100 cm⁻¹ is damped by Grimme's formula. All the methods share these terms.", "rates": "Transition-state theory from the free reactants over each saddle, with Eckart's tunnelling. That is in series with their meeting, as hard spheres 5 Å across, and with the products' parting, by detailed balance with such a meeting (or for a single product, with its falling apart at kT/h). They're forward rates, in the limit of high pressure, with any complex in a steady state. An error of 10 kJ/mol changes one eightfold at 300 °C. The shared entropies' error can be tenfold too, and isn't in the spread."}, "known_errors": ["Against measurements on small molecules, ωB97M-V missed three of our five marks. Its reaction enthalpies are off by 7 kJ/mol on average (8%) in 27 cases with no transition metal, which passed, and by 20 (24%) in 14 with one, which missed. Its 16 rates of abstraction are off threefold on average, which passed. Its 12 other rates are off twentyfold, and their changes between like cases by 106%, which missed. The worst are its only two of transition metals: Ti(NMe2)4 with NH3 is ten million times too slow, for no known reason, and Fe(CO)4 with H2, which changes spin, 20,000 times too fast. Its 20 activation energies are off by 7 kJ/mol (42%), which missed. In that order CCSD(T), which lacks that Ti case, is off by 6%, 16%, elevenfold, eightfold and 21%. Four more cases have no calculated rate. Nearly all the rates are of silanes and germanes, and none is of Mo, W, Ru, Rh or Ir, nor of an exchange between centres, a silylation, an addition to an oxo or a transfer of O.", "In 47 random cases with a rate, most of them small, a separate search from other random starts gave one over ten times higher in 1 (2%), by 300,000 times, and over ten times lower in 2.", "DFT refines only the potential's lowest saddle for a stage, unless that fails. "], "molecules": {"Ti(N(CH3)2)4": {"spin": "singlet", "reacting_bonds": ["Ti–N 1.90 Å, order 0.96"], "dipole_D": 0.0, "symmetry_number": 2}, "AlH(CH3)2": {"spin": "singlet", "reacting_bonds": ["Al–H 1.59 Å, order 0.94"], "charges_e": ["Al +0.55"], "dipole_D": 0.75, "symmetry_number": 2}, "TiH(N(CH3)2)3": {"spin": "singlet", "reacting_bonds": ["Ti–H 1.73 Å, order 0.92"], "dipole_D": 1.98, "symmetry_number": 3}, "Al(N(CH3)2)(CH3)2": {"spin": "singlet", "reacting_bonds": ["Al–N 1.78 Å, order 1.14"], "charges_e": ["Al +0.57"], "dipole_D": 0.17, "symmetry_number": 2}}, "reaction_enthalpy_at_298_K_kJ_mol": {"ωB97M-V": -5.4, "PW6B95-D3(BJ)": -1.6, "PBE0-D3(BJ)": 3.2, "r²SCAN-D4": 2.5, "range": "8.6 kJ/mol, of values near zero", "signs": "differ"}, "of_which_zero_point_kJ_mol": 5.2, "reaction_entropy_at_298_K_J_mol_K": -10.8, "ωB97M-V_reaction_free_energy_at_1_bar_kJ_mol": {"100 °C": -2.2, "200 °C": -2.3, "300 °C": -2.6, "400 °C": -3.0}, "paths": [{"whole_spin": "singlet", "tries": 100, "path": "The lowest found. A lower one may exist.", "stages": [{"no_barrier": "On the potential the free reactants can fall together into an intermediate with both the old and the new bonds with no barrier. ωB97X-D3(BJ) single points at 16 places on that approach, from +9 to -157 kJ/mol over those molecules in their lowest spins, show none over 4 kJ/mol, though one between two of them wouldn't show, and that functional and basis tend to bind more than ωB97M-V does."}, {"no_barrier": "On the potential the free products can fall together into an intermediate with both the old and the new bonds with no barrier. ωB97X-D3(BJ) single points at 25 places on that approach, from +7 to -157 kJ/mol over those molecules in their lowest spins, show none over 4 kJ/mol, though one between two of them wouldn't show, and that functional and basis tend to bind more than ωB97M-V does."}], "lowest_complexes_found": [{"what": "the products' complex", "enthalpy_over_the_free_reactants_at_298_K_kJ_mol": {"ωB97M-V": -147.6, "PW6B95-D3(BJ)": -143.5, "PBE0-D3(BJ)": -140.4, "r²SCAN-D4": -137.3, "range": "10.3 kJ/mol, 7% of their mean size", "signs": "agree"}, "entropy_at_298_K_J_mol_K": -233.1, "parting": ["Ti–N 2.22 Å, order 0.45", "Al–H 3.95 Å, order 0.00"], "forming": ["Ti–H 1.70 Å, order 0.98", "Al–N 1.92 Å, order 0.63"], "other_bonds_between_the_two": ["N–Al 1.95 Å, order 0.56"], "charge_on_the_first_reactants_atoms_e": 0.17}, {"what": "an intermediate with both the old and the new bonds", "enthalpy_over_the_free_reactants_at_298_K_kJ_mol": {"ωB97M-V": -129.1, "PW6B95-D3(BJ)": -135.7, "PBE0-D3(BJ)": -132.6, "r²SCAN-D4": -131.6, "range": "6.6 kJ/mol, 5% of their mean size", "signs": "agree"}, "entropy_at_298_K_J_mol_K": -212.3, "parting": ["Ti–N 2.12 Å, order 0.56", "Al–H 1.66 Å, order 0.59"], "forming": ["Ti–H 2.00 Å, order 0.34", "Al–N 1.93 Å, order 0.57"], "other_bonds_between_the_two": ["Ti–Al 2.89 Å, order 0.15"], "charge_on_the_first_reactants_atoms_e": 0.16}]}], "rates": {"no_saddle": "The methods enter only by the reaction's free energy, so their agreement says nothing of the rate's error.", "°C": [100, 200, 300, 400], "log10_rate_constant_cm3_per_molecule_and_s": {"ωB97M-V": [-9.7, -9.7, -9.6, -9.6], "PW6B95-D3(BJ)": [-10.0, -9.9, -9.8, -9.7], "PBE0-D3(BJ)": [-10.5, -10.3, -10.1, -10.0], "r²SCAN-D4": [-10.4, -10.2, -10.1, -9.9], "range": [0.8, 0.6, 0.5, 0.4]}, "ωB97M-V_log10_chance_per_collision": [-0.2, -0.2, -0.2, -0.2], "ωB97M-V_limited_at_300_°C_by": "the reactants' meeting, so this is only a ceiling, and the need to line up can make the real rate far lower"}, "run_times": ["search over shapes, conformers and spins, with the learned potential OrbMol-v2, 2 runs (29 to 37 atoms): 90 to 112 s each on 16 vCPUs (Intel Xeon).", "ωB97X-D3(BJ) relaxations and vibrations, and single points in four functionals, in PySCF, 2 runs (29 to 37 atoms): 2,161 to 5,897 s each on 16 vCPUs (AMD EPYC, Intel Xeon).", "search over shapes, conformers and spins, with the learned potential OrbMol-v2, 2 runs (10 to 18 atoms): 15 to 38 s each on 4 vCPUs (AMD EPYC).", "ωB97X-D3(BJ) relaxations and vibrations, and single points in four functionals, in PySCF (10 atoms): 106 s on 4 vCPUs (AMD EPYC).", "ωB97X-D3(BJ) relaxations and vibrations, and single points in four functionals, in PySCF (18 atoms): 494 s on 8 vCPUs (Intel Xeon).", "search for a reaction's path, with the learned potential OrbMol-v2 (47 atoms): 2,384 s on 16 vCPUs (AMD EPYC).", "ωB97X-D3(BJ) single points along a path, in PySCF, 2 runs (47 atoms): 1,043 to 1,593 s each on 32 vCPUs (AMD EPYC, Intel Xeon).", "ωB97X-D3(BJ) relaxation of a complex, its vibrations, and single points in four functionals, in PySCF, 3 runs (47 atoms): 12,815 to 12,961 s each on 32 vCPUs (AMD EPYC, Intel Xeon)."]}